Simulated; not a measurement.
{"series": "Ordered monolayers: R = octadecyl; bare ZrN(100); 4.77 molecules per nm²", "what_changes": "the head", "about": "These values are gathered from the members' own records, and the series may have further members that aren't given here. A pair of members is compared in the methods that have both. The methods disagree on it if two put it in opposite orders, each by more than any stated margin, and it's otherwise too close to tell if one is within that margin. Signs are counted likewise. A percentage is null where the mean size is within the margin. Agreement between methods doesn't show that they're right.", "quantities": [{"quantity": "the energy of the equation, per molecule, in eV", "methods_and_checks": ["Plane-wave PAW DFT in VASP 6.6.1, at 0 K with no vibrations. rev-vdW-DF2 relaxed the structures, and r²SCAN+rVV10, optB88-vdW and BEEF-vdW are single points on those. This slab is thin: with four more planes, one layer's change of work function went from 0.13 to 0.28 eV, and the energy moved by at most 0.05 eV (4%). These calculations missed our marks against measured monolayers, as their changes of work function are off by 69 to 87%, mostly too negative, and their energies are unchecked. A second, harder search of 55 random layers found a packing over 0.1 eV lower for 3 of them, by up to 0.3 eV (16%). It moved their changes of work function, which depend strongly on the packing, by about 0.14 eV (12%) on average, and by up to 1.6 eV."], "members": [{"member": "R–COOH → RCOO* + ½ H₂", "rev-vdW-DF2": -4.32, "r²SCAN+rVV10": -4.56, "optB88-vdW": -5.13, "BEEF-vdW": -3.96}, {"member": "R–NH₂ → RNH₂*", "rev-vdW-DF2": -2.31, "r²SCAN+rVV10": -2.37, "optB88-vdW": -2.96, "BEEF-vdW": -1.9}, {"member": "R–PO(OH)₂ → RPO₃H* + ½ H₂", "rev-vdW-DF2": -5.26, "r²SCAN+rVV10": -5.57, "optB88-vdW": -6.11, "BEEF-vdW": -4.76}, {"member": "R–SH → RS* + ½ H₂", "rev-vdW-DF2": -3.28, "r²SCAN+rVV10": -3.45, "optB88-vdW": -3.98, "BEEF-vdW": -2.85}], "agreement": {"margin": 0.1, "all methods": {"on_each_member's_sign": {"agree": 4, "disagree": 0}, "on_each_pair's_order": {"agree": 6, "disagree": 0}}, "r²SCAN+rVV10 against rev-vdW-DF2": {"on_each_member's_sign": {"agree": 4, "disagree": 0}, "on_each_pair's_order": {"agree": 6, "disagree": 0}, "mean_difference": -0.195, "mean_absolute_difference_as_percent_of_the_mean_size": 5.1, "mean_absolute_difference_in_changes_between_members_as_percent_of_their_mean_size": 8.3}, "optB88-vdW against rev-vdW-DF2": {"on_each_member's_sign": {"agree": 4, "disagree": 0}, "on_each_pair's_order": {"agree": 6, "disagree": 0}, "mean_difference": -0.753, "mean_absolute_difference_as_percent_of_the_mean_size": 19.8, "mean_absolute_difference_in_changes_between_members_as_percent_of_their_mean_size": 7.2}, "BEEF-vdW against rev-vdW-DF2": {"on_each_member's_sign": {"agree": 4, "disagree": 0}, "on_each_pair's_order": {"agree": 6, "disagree": 0}, "mean_difference": 0.425, "mean_absolute_difference_as_percent_of_the_mean_size": 11.2, "mean_absolute_difference_in_changes_between_members_as_percent_of_their_mean_size": 4.4}}}, {"quantity": "the change of work function, in eV"}]}